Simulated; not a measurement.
{"formula": "Ca10(O2)(PO4)6", "space_group": "P-3", "property": "elastic stiffness", "method": {"name": "r²SCAN, from the stresses under strains of about 1% with the atoms relaxed, at 0 K", "program": "dft", "known_error": "In our tests of r²SCAN on semiconductors and insulators without moments, the bulk modulus was typically 6% from the measured one (167 crystals), and the shear modulus 4%, mostly too high (57)."}, "notes": ["The constants are the independent ones, in Voigt's notation, with x along a and y in the plane of a and b.", "The first three moduli are a polycrystal's, as Hill's means of Reuss's and Voigt's bounds, and they give the sound speeds and the Debye temperature. The hydrostatic bulk modulus is a single crystal's, in the limit of zero pressure. The minimum conductivity is Cahill's estimate of what vibrations alone would carry in the same solid fully disordered, at high temperature, and isn't the crystal's.", "An elastically stable crystal can still have unstable vibrations.", "The remaining notes are on the crystal's structure and ground state.", "The gap in r²SCAN is typically 20 to 30% too narrow, by our tests."], "values": {"bulk_modulus_GPa": 95.6, "shear_modulus_GPa": 49.5, "young_modulus_GPa": 127, "poisson_ratio": 0.28, "elastically_stable": true, "elastic_constants_GPa": {"C11": 153, "C12": 49.5, "C13": 69.3, "C33": 189, "C44": 47.2, "C14": -0.3, "C15": -1.1}, "density_g_per_cm3": 3.22, "hydrostatic_bulk_modulus_GPa": 94.4, "bulk_modulus_bounds_GPa": [94.4, 96.8], "shear_modulus_bounds_GPa": [49.3, 49.6], "universal_anisotropy_index": 0.06, "bulk_over_shear_modulus": 1.93, "young_moduli_along_x_y_z_GPa": [123, 123, 142], "linear_compressibilities_along_x_y_z_per_TPa": [4.18, 4.18, 2.22], "longitudinal_sound_speed_km_per_s": 7.09, "transverse_sound_speed_km_per_s": 3.92, "mean_sound_speed_km_per_s": 4.37, "debye_temperature_K": 563, "minimum_lattice_thermal_conductivity_W_per_m_K": 1.6}, "structure": {"cell": {"a": 9.35, "c": 6.839}, "sites": [["Ca", "2d", "1/3", "2/3", 0.0133], ["Ca", "2d", "1/3", "2/3", 0.5172], ["Ca", "6g", -0.0078, 0.2396, 0.2414], ["P", "6g", 0.0283, 0.6316, 0.2538], ["O", "2c", 0, 0, 0.1105], ["O", "6g", 0.0704, 0.7596, 0.4173], ["O", "6g", 0.0982, 0.7286, 0.0622], ["O", "6g", 0.1177, 0.5323, 0.287], ["O", "6g", 0.1596, 0.4832, 0.7569]], "relaxed_in": "r²SCAN", "starting_structure": "a guess, made by putting other elements into another crystal's structure, and relaxing or resizing it with learned potentials"}, "ground_state": {"method": "r²SCAN", "program": "dft", "energy_above_hull_meV_per_atom": 0, "magnetic_order": "none"}, "run_times": {"this_property": ["r²SCAN relaxation in a fixed cell for the elastic constants, 5 runs (42 atoms, 36 k-points): from 14 s (3 steps) to 43 s (5 steps) on 16 vCPUs (AMD EPYC), summing to 2.8 min."]}}